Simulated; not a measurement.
{"property": "ideal shear strength", "host": "TiSi2", "host_structure": "C54", "load": "shear on (0 1 1) along [0 -1 1]", "series": ["Ideal strengths of C54 TiSi2", "The ideal strength of C54 crystals in shear on (0 1 1) along [0 -1 1]"], "definition": "The crystal's (0 1 1) planes, whose normal is z, are sheared evenly towards [0 -1 1], which is x, with its atoms and the other five stresses relaxed. The ideal strength is the first peak of the true stress against the engineering strain, along a path that keeps the cell's periodicity and the symmetry that the load leaves. It is an upper bound for a crystal with no defects, and real ones usually fail far below it.", "method": "r²SCAN, PBEsol and RPBE each relaxed the crystal and followed its own path, in VASP 6.6.1 (a patched build), in a cell of 6 atoms with 1,000 k-points and Methfessel–Paxton smearing of 0.2 eV. All values are from plane waves to 600 eV and the PAW datasets Ti_sv_GW and Si. Stresses were corrected for the basis's Pulay stress. An optimiser of ours relaxed whatever the load's symmetry leaves free, until what was left should change the stress by about 1% or 0.02 GPa, though a point, even the peak, can be some 6% high where the crystal is about to give way. The highest point was then nudged, within that symmetry, and relaxed again more tightly. A fall of under 2% or 0.12 GPa isn't counted as a peak. The peak is the highest calculated point, so its strain can be off by half a step, and its stress can be about 2% low. The runs had no spin, and at the highest stress a start from parallel moments found no lower state. r²SCAN's path was tested near its highest stress, and further back if it was unstable there. The test took the phonons by finite displacements (Phonopy), at the 6 wavevectors of a supercell of 36 atoms with 96 k-points, and long waves in every direction from the elastic constants under that stress. It misses instabilities at other wavevectors, and any that has healed by that strain. Wavevectors are in the conventional cell's reciprocal vectors. There is no spin–orbit coupling, zero-point motion or temperature.", "known_errors": "On the cases calculated so far, the main method missed its check against published measurements, most of them taken from abstracts or at second hand: a crystal's lowest limit in shear differed from the stress at an indenter's first pop-in by 38% (1.9 GPa) at the median of 22 crystals, and was the higher in 12, and the order was right in 83% of the pairs whose measurements differ by over 30%. In a sample of cases, a finer k-mesh with less smearing moved most peaks by under 1%, but several metals' by up to 7%. Where a curve pauses, the mesh can also decide whether that pause counts as the first peak, and so change the value severalfold. Single points in a second code, our DFT code, on the same structures gave most peak stresses within 2%, and all over 1 GPa within 6%. A metal's first slope is less certain than its peak. ", "peak_stress_GPa": {"r2SCAN": 21.0, "PBEsol": 20.5, "RPBE": 18.6}, "agreement": "The methods span 2.4 GPa, or 12% of their mean size.", "strain_at_the_peak_percent": {"r2SCAN": 24.5, "PBEsol": 23.4, "RPBE": 24.5}, "how_the_path_ends": {"r2SCAN, PBEsol and RPBE": "The stress passes through a smooth peak."}, "earlier_instability": "In r²SCAN no tested phonon or long wave is clearly unstable at a strain of 21.0%, where the stress is 97% of its highest.", "peak_stress_over_modulus_under_this_load_r2SCAN": 0.149, "unstrained_crystal": {"space_group": "Fddd (70)", "conventional_cell_to_which_the_indices_refer": {"r2SCAN": {"a_ang": 8.234, "b_ang": 4.782, "c_ang": 8.514}, "PBEsol": {"a_ang": 8.185, "b_ang": 4.764, "c_ang": 8.499}, "RPBE": {"a_ang": 8.318, "b_ang": 4.834, "c_ang": 8.601}}, "modulus_under_this_load_from_the_elastic_constants_r2SCAN_GPa": 141, "the_same_from_a_parabola_through_the_path's_first_three_points_r2SCAN_GPa": 143, "structure_r2SCAN": {"cell_ang": [[-3.712, 4.117, -2.085], [-4.883, 0.0, 0.0], [-1.171, 4.117, 2.085]], "atoms_ang": ["Ti 0.000 0.000 0.000", "Ti -7.324 6.176 0.000", "Si -4.883 2.778 0.000", "Si -4.883 5.456 0.000", "Si -2.441 3.397 0.000", "Si -2.441 0.720 0.000"]}}, "path_r2SCAN": {"columns": ["strain_percent", "stress_GPa", "energy_meV_per_atom", "volume_change_percent", "strain_along_z_percent", "the_Si–Si_bond_that_stretches_most_ang"], "rows": ["0.0 | -0.01 | 0.0 | 0.0 | 0.0 | 2.519", "1.4 | 1.97 | 1.2 | -0.1 | 0.0 | 2.529", "3.5 | 4.85 | 7.5 | -0.2 | 0.1 | 2.545", "7.0 | 9.21 | 29.0 | -0.2 | 0.5 | 2.578", "10.5 | 13.3 | 63.4 | 0.0 | 1.0 | 2.617", "14.0 | 16.8 | 109.7 | 0.2 | 1.6 | 2.662", "17.5 | 18.9 | 164.4 | 0.6 | 2.4 | 2.712", "21.0 | 20.4 | 223.4 | 1.2 | 3.1 | 2.767", "24.5 | 21.0 | 285.7 | 1.8 | 3.7 | 2.825", "26.2 | 20.6 | 316.7 | 2.2 | 4.1 | 2.855", "28.0 | 19.3 | 346.2 | 2.5 | 4.4 | 2.886"]}, "tests_of_stability_r2SCAN": {"columns": ["strain_percent", "lowest_phonon", "stiffness_of_the_softest_long_wave_GPa"], "rows": ["21.0 | 1.27 THz at q = (1, 0, 0) | 4.5"]}, "path_PBEsol_strain_percent_and_stress_GPa": "0.0 -0.01; 1.4 1.92; 3.5 4.73; 7.0 9.01; 10.5 13.0; 14.0 16.4; 17.5 18.5; 21.0 20.0; 23.4 20.5; 24.5 20.4; 26.2 19.6; 28.0 18.1", "path_RPBE_strain_percent_and_stress_GPa": "0.0 -0.01; 1.4 1.74; 3.5 4.3; 7.0 8.2; 10.5 11.8; 14.0 14.9; 17.5 16.8; 21.0 18.1; 24.5 18.6; 26.2 18.1; 28.0 17.0", "at_the_highest_stress_r2SCAN": {"space_group": "C2/c (15)", "stresses_xx_yy_zz_yz_xz_xy_GPa_tension_positive": [-0.03, 0.0, -0.03, 0.0, 21.0, 0.0], "bonds_in_the_cell_with_their_lengths_unstrained_and_here_ang": ["2 Si–Si: 2.52 to 2.82", "4 Ti–Si: 2.55 to 2.83", "2 Si–Si: 2.52 to 2.55", "4 Ti–Si: 2.55 to 2.57", "2 Si–Si: 2.68 to 2.70", "2 Ti–Si: 2.78 to 2.77", "2 Ti–Si: 2.78 to 2.74", "4 Ti–Si: 2.74 to 2.64", "4 Ti–Si: 2.74 to 2.62", "4 Si–Si: 2.79 to 2.66"], "structure": {"cell_ang": [[-4.164, 4.106, -2.162], [-4.806, 0.0, 0.0], [-0.642, 4.106, 2.162]], "atoms_ang": ["Ti 0.000 -0.116 0.000", "Ti -7.209 6.275 0.000", "Si -4.806 2.656 0.000", "Si -4.806 5.356 0.000", "Si -2.403 3.503 0.000", "Si -2.403 0.803 0.000"]}}, "run_times": ["r²SCAN relaxation of the crystal, in VASP (6 atoms): 535 s on 32 vCPUs (AMD EPYC).", "r²SCAN relaxations along the path, in VASP, 2 runs (6 atoms): 429 to 1,234 s each on 32 vCPUs (AMD EPYC, Intel Xeon).", "r²SCAN single point at the peak, and a trial of moments, in VASP (6 atoms): 243 s on 32 vCPUs (AMD EPYC).", "r²SCAN phonons and stiffness of the unstrained crystal, in VASP (36 atoms): 5,038 s on 32 vCPUs (AMD EPYC).", "r²SCAN phonons and stiffness of the strained crystal, in VASP (36 atoms): 9,075 s on 32 vCPUs (AMD EPYC).", "PBEsol relaxation of the crystal, in VASP (6 atoms): 117 s on 32 vCPUs (AMD EPYC).", "PBEsol relaxations along the path, in VASP, 2 runs (6 atoms): 111 to 1,216 s each on 32 vCPUs (AMD EPYC).", "RPBE relaxation of the crystal, in VASP (6 atoms): 116 s on 32 vCPUs (Intel Xeon).", "RPBE relaxations along the path, in VASP (6 atoms): 853 s on 32 vCPUs (AMD EPYC)."]}